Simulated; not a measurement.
{"material": "I4/mmm NbPd₃(001) on I4₁/amd Mg₂NF(001)", "family": "metals on semiconductors and insulators", "design": {"substrate": "Mg2NF", "film": "NbPd3", "fit": 1}, "method": "One abrupt interface between two stoichiometric slabs in vacuum, at 0 K, with the film strained to the substrate. Indices are on the axes of each space group's standard setting. Each crystal was relaxed beforehand in r²SCAN+rVV10 in VASP. The learned potential PET-MAD ranked its faces and endings, and with D3 chose the arrangement, and but for magnetic metals and some other magnets set the film's thinning and inner displacements and each slab's far face, which DFT holds as they are. r²SCAN+rVV10 in our DFT code (PAW, 480 eV, dipole correction) relaxed up to 6 Å on each side of the interface, and the same atoms of each slab alone, for up to three pairs of endings. The values are those of the pair with the highest work of separation less the cost of its two cuts, which is the potential's less what the bare slabs gain in DFT. Band edges are those of the unstrained bulk crystals in HSE06, plus any spin–orbit shift from r²SCAN in VASP, lined up by the atoms' potentials in each slab's middle, and followed to the interface along any field there.", "check_against_measurements": {"summary": "The barriers were compared with published measurements on 249 pairs, whatever face was measured and with a pair's two barriers related by its measured gap, and were 0.45 eV off for electrons and 0.53 for holes (root mean square), with the largest misses on wide gaps. Their differences between two substrates under one metal beat predicting none, though for electrons only narrowly without the gaps of over 5 eV, but those between two metals on one substrate didn't: they were 0.44 eV off against 0.38, though 70% of those measured at 0.2 eV or more had the right sign. The works were compared with those of 62 pairs, mostly from liquid drops on ceramics or glass and then raised by 28% (the median by which the solid metals' calculated surface energies exceed their liquids' measured surface tensions), and were 0.76 J/m² too high on average, most of all on nitrides, SiC and diamond, and their differences were worse than predicting none (1.04 against 0.54 J/m²). The dipole is unchecked. Where two metals' barriers were calculated to differ by 0.65 eV or more, the measured difference was typically a third of that, so a ranking of metals is the calculation's, and may not hold in real contacts. The 25 electron barriers that were calculated at 0.6 eV or less, with 1.5 eV or more for holes, were 0.5 eV too low on average. About a fifth of the library was added after this comparison: most of its magnets, ordered alloys and semimetals, every crystal of over 24 atoms, and those with Pr, Nd or a noble gas. Eleven electron barriers with those metals, seven of them Cr's, were then 0.77 eV off, or 0.43 without Cr on BN, which was 2.2 eV too low. Three more were stopped unfinished.", "properties": {"electron barrier": {"bar": "missed, with an error in a change of substrate of 0.63 eV, against a bar of 0.40 and 1.31 for predicting no change", "least_change_taken_as_resolved": "0.65 eV"}, "hole barrier": {"bar": "missed, with an error in a change of substrate of 0.80 eV, against a bar of 0.40 and 1.71 for predicting no change", "least_change_taken_as_resolved": "0.8 eV"}}, "failed": {"a barrier's change between two metals on one substrate": "an error of 0.44 eV, against a bar of 0.40 and 0.38 for predicting no change", "work of separation": "an error in a change of 1.04 J/m², against a bar of 0.45 and 0.54 for predicting no change"}}, "known_limit": "Against measurements of liquid metals on crystals with a gap, this method's works of separation did worse than predicting no change. They are those of ideal, clean faces, and can be many times the measured ones, above all on diamond, SiC and nitrides. Our DFT code often warns that a k-mesh, which is shifted off Γ, lacks the crystal's symmetry. For 107 bulk crystals with that warning, the HSE06 gaps were within 0.1 eV of VASP's. Its effect on the slabs is untested.", "warnings": ["Nothing tests how far the two crystals would react in time, or whether this interface could be grown. Other faces, endings or oxygen contents can give very different values."], "substrate": {"formula": "Mg2NF", "space_group": "I4_1/amd", "lattice_lengths_A": [4.156, 4.156, 9.986], "face": "(001)", "cells_in_the_ending": 1, "outer_planes_before_relaxing": "Mg, NF at 0.4 Å, Mg at 0.7 Å, Mg at 2.5 Å", "on_the_relaxed_bare_face": "each element's outermost atom lies at a depth of 0.0 Å for Mg, 0.1 Å for F and 0.3 Å for N", "hse06_gap_eV": 3.67, "r2scan_rvv10_gap_without_spin_orbit_coupling_eV": 2.93, "spin_orbit_coupling_included": false, "bare_ionisation_energy_eV": 4.92, "bare_electron_affinity_eV": 1.25}, "film": {"formula": "NbPd3", "space_group": "I4/mmm", "lattice_lengths_A": [3.896, 3.896, 7.995], "face": "(001)", "cells_in_the_ending": 1, "outer_planes_before_relaxing": "NbPd, Pd₂ at 2.0 Å", "on_the_relaxed_bare_face": "each element's outermost atom lies at a depth of 0.0 Å for Pd and 0.0 Å for Nb", "note": "The lattice lengths are the unstrained crystal's, and the bare levels the strained film's.", "bare_work_function_eV": 4.78}, "fit": "5 cells of NbPd₃(001) on 4 of Mg₂NF(001), with [2-10] along [100], in 69.1 Å² and 188 atoms; the film is strained by −4.6% and −4.6% in the plane and +5.0% along its normal", "values": {"electron_barrier_eV": 0.98, "hole_barrier_eV": 2.69, "work_of_separation_J_per_m2": 1.81, "shortest_distance_across_A": 2.14, "interface_dipole_eV": 2.55}, "standard_errors": {}, "definitions": {"electron_barrier_eV": "The substrate's conduction edge less the Fermi level.", "hole_barrier_eV": "The Fermi level less the substrate's valence edge.", "work_of_separation_J_per_m2": "The energy to part the interface into two relaxed slabs, with the film still strained.", "shortest_distance_across_A": "The shortest distance between an atom of the substrate and one of the film.", "interface_dipole_eV": "How far joining raises the film's levels against the substrate's, from where a common vacuum level puts them."}, "search": ["the learned potential PET-MAD, with D3's dispersion, relaxed 32 placings of 2 pairs of endings, and has a work of separation of 2.26 J/m² for this one", "Mg₂NF ends, before relaxing and in one cell of its face, in Mg, NF at 0.4 Å, Mg at 0.7 Å, Mg at 2.5 Å", "NbPd₃ ends, before relaxing and in one cell of its face, in NbPd, Pd₂ at 2.0 Å"], "other_endings": ["in the same DFT with NbPd₃ ending in Pd₂, NbPd at 2.0 Å, which ranks 0.41 J/m² behind: electron barrier 1.75 eV, hole barrier 1.92 eV, dipole +1.42 eV and work of separation 1.40 J/m², with a bare work function of 4.43 eV for NbPd₃ and Pd–N nearest across (its joined cell's furthest atom, of F, moved 0.47 Å)"], "bonding": "shortest distance across 2.14 Å (Nb–N, the film's atom first); contacts within 1.17 times their covalent radii and 0.7 Å of both atoms' shortest: Nb–N 5.8 per nm² at 2.14–2.24 Å, Pd–Mg 10.1 per nm² at 2.53–3.11 Å, Nb–Mg 4.3 per nm² at 2.74–3.26 Å", "structure": {"cell_A": [[8.312, 0.0, 0.0], [0.0, 8.312, 0.0], [0.0, 0.0, 44.8]], "symbols": "Mg N F Mg Mg N F Mg Mg N F Mg Mg N F Mg Mg N F Mg Mg N F Mg Mg N F Mg Mg N F Mg Mg N F Mg Mg N F Mg Mg N F Mg Mg N F Mg Mg N F Mg Mg N F Mg Mg N F Mg Mg N F Mg Mg N F Mg Mg N F Mg Mg N F Mg Mg N F Mg Mg N F Mg Mg N F Mg Mg N F Mg Mg N F Mg Mg N F Mg Mg N F Mg Mg N F Mg Mg N F Mg Mg N F Mg Mg N F Mg Mg N F Mg Mg N F Mg Pd Pd Nb Pd Pd Pd Nb Pd Pd Pd Nb Pd Pd Pd Nb Pd Pd Pd Nb Pd Pd Pd Nb Pd Pd Pd Nb Pd Pd Pd Nb Pd Pd Pd Nb Pd Pd Pd Nb Pd Pd Pd Nb Pd Pd Pd Nb Pd Pd Pd Nb Pd Pd Pd Nb Pd Pd Pd Nb Pd", "substrate_atoms": 128, "positions_from_the_learned_potential_A": [[2.07, 2.08, 7.09], [2.07, 4.16, 7.42], [4.15, 2.08, 7.15], [8.31, 8.31, 7.67], [2.08, 4.16, 9.51], [4.15, 4.16, 9.89], [2.08, 2.08, 9.95], [8.31, 2.08, 10.28], [4.16, 4.16, 12.02], [4.16, 2.08, 12.39], [2.08, 4.16, 12.39], [2.08, 2.08, 12.76], [4.16, 2.08, 14.52], [2.08, 2.08, 14.89], [4.16, 4.16, 14.89], [2.08, 0.0, 15.26], [2.08, 2.08, 17.01], [2.08, 4.16, 17.38], [4.16, 2.08, 17.38], [0.0, 0.0, 17.75], [2.08, 4.16, 19.51], [4.16, 4.16, 19.88], [2.08, 2.08, 19.88], [0.0, 2.08, 20.25], [4.16, 4.16, 22.01], [4.19, 2.07, 22.32], [2.07, 4.13, 22.56], [2.1, 2.01, 22.62], [4.24, 2.09, 24.42], [2.24, 2.03, 24.87], [0.03, 0.01, 24.64], [2.14, 8.23, 25.04], [2.07, 6.23, 7.09], [2.07, 0.0, 7.42], [4.15, 6.23, 7.15], [8.31, 4.15, 7.67], [2.08, 8.31, 9.51], [4.15, 8.31, 9.89], [2.08, 6.23, 9.95], [8.31, 6.23, 10.28], [4.16, 8.31, 12.02], [4.16, 6.23, 12.39], [2.08, 8.31, 12.39], [2.08, 6.23, 12.76], [4.16, 6.23, 14.52], [2.08, 6.23, 14.89], [4.16, 8.31, 14.89], [2.08, 4.16, 15.26], [2.08, 6.23, 17.01], [2.08, 8.31, 17.38], [4.16, 6.23, 17.38], [0.0, 4.16, 17.75], [2.08, 8.31, 19.51], [4.16, 8.31, 19.88], [2.08, 6.23, 19.88], [0.0, 6.23, 20.25], [4.15, 8.31, 22.03], [4.13, 6.24, 22.31], [2.06, 8.29, 22.56], [2.03, 6.24, 22.61], [4.08, 6.21, 24.41], [2.06, 6.11, 24.87], [0.02, 4.15, 24.27], [2.14, 4.06, 24.73], [6.23, 2.08, 7.09], [6.23, 4.16, 7.42], [8.31, 2.08, 7.15], [4.15, 8.31, 7.67], [6.23, 4.16, 9.51], [8.31, 4.16, 9.89], [6.23, 2.08, 9.95], [4.15, 2.08, 10.28], [8.31, 4.16, 12.02], [8.31, 2.08, 12.39], [6.23, 4.16, 12.39], [6.23, 2.08, 12.76], [8.31, 2.08, 14.52], [6.23, 2.08, 14.89], [8.31, 4.16, 14.89], [6.23, 0.0, 15.26], [6.23, 2.08, 17.01], [6.23, 4.16, 17.38], [8.31, 2.08, 17.38], [4.16, 0.0, 17.75], [6.23, 4.16, 19.51], [8.31, 4.16, 19.88], [6.23, 2.08, 19.88], [4.16, 2.08, 20.25], [0.0, 4.16, 22.07], [0.03, 2.05, 22.38], [6.25, 4.19, 22.56], [6.28, 2.1, 22.61], [0.06, 2.1, 24.67], [6.26, 2.22, 24.84], [4.11, 8.3, 24.26], [6.2, 0.1, 24.96], [6.23, 6.23, 7.09], [6.23, 0.0, 7.42], [8.31, 6.23, 7.15], [4.15, 4.15, 7.67], [6.23, 8.31, 9.51], [8.31, 8.31, 9.89], [6.23, 6.23, 9.95], [4.15, 6.23, 10.28], [8.31, 8.31, 12.02], [8.31, 6.23, 12.39], [6.23, 8.31, 12.39], [6.23, 6.23, 12.76], [8.31, 6.23, 14.52], [6.23, 6.23, 14.89], [8.31, 8.31, 14.89], [6.23, 4.16, 15.26], [6.23, 6.23, 17.01], [6.23, 8.31, 17.38], [8.31, 6.23, 17.38], [4.16, 4.16, 17.75], [6.23, 8.31, 19.51], [8.31, 8.31, 19.88], [6.23, 6.23, 19.88], [4.16, 6.23, 20.25], [0.0, 0.0, 22.02], [8.29, 6.26, 22.38], [6.25, 0.03, 22.63], [6.22, 6.29, 22.62], [8.26, 6.24, 24.64], [6.09, 6.32, 24.83], [4.16, 4.16, 24.11], [6.21, 4.28, 24.81], [3.13, 5.88, 37.71], [5.62, 5.05, 37.71], [4.79, 6.71, 35.73], [3.96, 4.22, 35.73], [5.62, 5.05, 33.64], [3.13, 5.88, 33.64], [3.97, 4.22, 31.47], [4.82, 6.65, 31.55], [3.25, 5.92, 29.35], [5.71, 4.97, 29.35], [5.75, 6.36, 26.89], [4.18, 4.26, 27.14], [4.79, 2.55, 37.71], [7.29, 1.72, 37.71], [6.45, 3.38, 35.73], [5.62, 0.89, 35.73], [7.29, 1.72, 33.64], [4.79, 2.55, 33.64], [5.61, 0.89, 31.59], [6.4, 3.36, 31.54], [4.73, 2.52, 29.29], [7.18, 1.67, 29.5], [6.23, 2.48, 26.91], [4.94, 0.42, 27.3], [8.12, 4.22, 37.71], [2.3, 3.39, 37.71], [1.47, 5.05, 35.73], [0.63, 2.55, 35.73], [2.3, 3.38, 33.64], [8.12, 4.22, 33.64], [0.63, 2.56, 31.6], [1.54, 5.07, 31.53], [8.15, 4.16, 29.7], [2.32, 3.49, 29.29], [1.98, 5.66, 26.93], [0.4, 2.71, 27.43], [1.47, 0.89, 37.71], [3.96, 0.06, 37.71], [3.13, 1.72, 35.73], [2.3, 7.54, 35.73], [3.96, 0.06, 33.64], [1.47, 0.89, 33.64], [2.29, 7.55, 31.57], [3.11, 1.8, 31.54], [1.4, 1.01, 29.56], [3.95, 0.08, 29.73], [2.69, 2.09, 26.93], [2.41, 7.93, 27.57], [6.46, 7.54, 37.71], [0.64, 6.71, 37.71], [8.12, 0.06, 35.73], [7.28, 5.88, 35.73], [0.64, 6.71, 33.64], [6.45, 7.54, 33.64], [7.3, 5.86, 31.56], [8.1, 0.05, 31.54], [6.45, 7.46, 29.48], [0.69, 6.7, 29.45], [8.0, 0.0, 27.56], [7.83, 5.18, 27.27]], "relaxed_positions_A": [[2.07, 2.08, 7.09], [2.07, 4.16, 7.42], [4.15, 2.08, 7.15], [8.31, 8.31, 7.67], [2.08, 4.16, 9.51], [4.15, 4.16, 9.89], [2.08, 2.08, 9.95], [8.31, 2.08, 10.28], [4.16, 4.16, 12.02], [4.16, 2.08, 12.39], [2.08, 4.16, 12.39], [2.08, 2.08, 12.76], [4.16, 2.08, 14.52], [2.08, 2.08, 14.89], [4.16, 4.16, 14.89], [2.08, 0.0, 15.26], [2.08, 2.08, 17.01], [2.08, 4.16, 17.38], [4.16, 2.08, 17.38], [0.0, 0.0, 17.75], [2.08, 4.16, 19.51], [4.16, 4.16, 19.88], [2.08, 2.08, 19.88], [0.0, 2.08, 20.25], [4.16, 4.16, 22.05], [4.19, 2.07, 22.33], [2.07, 4.13, 22.57], [2.1, 2.01, 22.71], [4.23, 2.08, 24.47], [2.22, 2.01, 24.91], [-0.01, 0.0, 24.82], [2.14, 8.21, 25.17], [2.07, 6.23, 7.09], [2.07, 0.0, 7.42], [4.15, 6.23, 7.15], [8.31, 4.15, 7.67], [2.08, 8.31, 9.51], [4.15, 8.31, 9.89], [2.08, 6.23, 9.95], [8.31, 6.23, 10.28], [4.16, 8.31, 12.02], [4.16, 6.23, 12.39], [2.08, 8.31, 12.39], [2.08, 6.23, 12.76], [4.16, 6.23, 14.52], [2.08, 6.23, 14.89], [4.16, 8.31, 14.89], [2.08, 4.16, 15.26], [2.08, 6.23, 17.01], [2.08, 8.31, 17.38], [4.16, 6.23, 17.38], [0.0, 4.16, 17.75], [2.08, 8.31, 19.51], [4.16, 8.31, 19.88], [2.08, 6.23, 19.88], [0.0, 6.23, 20.25], [4.15, 8.31, 22.07], [4.13, 6.24, 22.32], [2.06, 8.29, 22.49], [2.02, 6.24, 22.71], [4.07, 6.21, 24.46], [2.04, 6.11, 24.91], [-0.01, 4.16, 24.27], [2.17, 4.05, 24.85], [6.23, 2.08, 7.09], [6.23, 4.16, 7.42], [8.31, 2.08, 7.15], [4.15, 8.31, 7.67], [6.23, 4.16, 9.51], [8.31, 4.16, 9.89], [6.23, 2.08, 9.95], [4.15, 2.08, 10.28], [8.31, 4.16, 12.02], [8.31, 2.08, 12.39], [6.23, 4.16, 12.39], [6.23, 2.08, 12.76], [8.31, 2.08, 14.52], [6.23, 2.08, 14.89], [8.31, 4.16, 14.89], [6.23, 0.0, 15.26], [6.23, 2.08, 17.01], [6.23, 4.16, 17.38], [8.31, 2.08, 17.38], [4.16, 0.0, 17.75], [6.23, 4.16, 19.51], [8.31, 4.16, 19.88], [6.23, 2.08, 19.88], [4.16, 2.08, 20.25], [0.0, 4.16, 22.12], [0.03, 2.05, 22.39], [6.25, 4.19, 22.53], [6.28, 2.11, 22.7], [0.07, 2.11, 24.71], [6.27, 2.21, 24.89], [4.11, 8.3, 24.28], [6.17, 0.1, 25.02], [6.23, 6.23, 7.09], [6.23, 0.0, 7.42], [8.31, 6.23, 7.15], [4.15, 4.15, 7.67], [6.23, 8.31, 9.51], [8.31, 8.31, 9.89], [6.23, 6.23, 9.95], [4.15, 6.23, 10.28], [8.31, 8.31, 12.02], [8.31, 6.23, 12.39], [6.23, 8.31, 12.39], [6.23, 6.23, 12.76], [8.31, 6.23, 14.52], [6.23, 6.23, 14.89], [8.31, 8.31, 14.89], [6.23, 4.16, 15.26], [6.23, 6.23, 17.01], [6.23, 8.31, 17.38], [8.31, 6.23, 17.38], [4.16, 4.16, 17.75], [6.23, 8.31, 19.51], [8.31, 8.31, 19.88], [6.23, 6.23, 19.88], [4.16, 6.23, 20.25], [0.0, 0.0, 22.03], [8.28, 6.27, 22.39], [6.25, 0.03, 22.64], [6.21, 6.29, 22.7], [8.26, 6.22, 24.7], [6.08, 6.33, 24.89], [4.17, 4.16, 24.14], [6.18, 4.29, 24.92], [3.16, 5.9, 37.79], [5.66, 5.07, 37.79], [4.82, 6.73, 35.8], [3.99, 4.24, 35.81], [5.66, 5.07, 33.71], [3.16, 5.9, 33.71], [4.01, 4.24, 31.53], [4.86, 6.67, 31.62], [3.31, 5.95, 29.42], [5.74, 4.98, 29.45], [5.66, 6.39, 27.01], [4.2, 4.25, 27.2], [4.83, 2.58, 37.79], [7.32, 1.75, 37.79], [6.49, 3.41, 35.8], [5.65, 0.92, 35.81], [7.32, 1.75, 33.71], [4.82, 2.58, 33.71], [5.63, 0.9, 31.66], [6.42, 3.37, 31.6], [4.74, 2.55, 29.35], [7.19, 1.71, 29.53], [6.25, 2.51, 27.01], [5.0, 0.44, 27.39], [8.15, 4.24, 37.79], [2.33, 3.41, 37.79], [1.5, 5.07, 35.8], [0.67, 2.58, 35.81], [2.33, 3.41, 33.71], [8.15, 4.24, 33.71], [0.65, 2.6, 31.68], [1.59, 5.1, 31.59], [8.18, 4.19, 29.78], [2.34, 3.55, 29.32], [1.94, 5.62, 27.1], [0.42, 2.85, 27.42], [1.5, 0.92, 37.79], [3.99, 0.08, 37.79], [3.16, 1.75, 35.8], [2.33, 7.57, 35.81], [3.99, 0.08, 33.71], [1.5, 0.91, 33.71], [2.34, 7.59, 31.66], [3.13, 1.85, 31.6], [1.43, 1.07, 29.61], [3.98, 0.11, 29.82], [2.73, 2.07, 27.08], [2.47, 7.91, 27.66], [6.49, 7.57, 37.79], [0.67, 6.73, 37.79], [8.15, 0.08, 35.8], [7.32, 5.9, 35.81], [0.67, 6.73, 33.71], [6.49, 7.56, 33.71], [7.34, 5.86, 31.65], [8.14, 0.07, 31.63], [6.49, 7.48, 29.55], [0.74, 6.73, 29.54], [8.06, 0.02, 27.67], [7.77, 5.27, 27.38]], "largest_force_eV_per_A": 0.051}, "run_times": ["structure search with the learned potential PET-MAD and D3 (188 atoms): 516 s on 16 vCPUs (AMD EPYC).", "r²SCAN+rVV10 potentials and edges of a bulk crystal in our DFT code (8 atoms): 4 s on 16 vCPUs (AMD EPYC).", "HSE06 band edges of a bulk crystal in our DFT code (8 atoms): 4 s on 16 vCPUs (AMD EPYC).", "r²SCAN+rVV10 relaxation of a slab in our DFT code, 5 runs (60 to 188 atoms): 41 to 1,486 s each on 16 vCPUs (AMD EPYC, Intel Xeon).", "r²SCAN+rVV10 single point of a slab in our DFT code, 5 runs (60 to 188 atoms): 47 to 583 s each on 16 vCPUs (AMD EPYC, Intel Xeon)."]}